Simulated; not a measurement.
{"material": "P2₁/c MoO₂(100) on Fm-3m Ba₂MgWO₆(111)", "family": "metals on semiconductors and insulators", "design": {"substrate": "Ba2MgWO6", "film": "MoO2", "fit": 1}, "method": "One abrupt interface between two stoichiometric slabs in vacuum, at 0 K, with the film strained to the substrate. Indices are on the axes of each space group's standard setting. Each crystal was relaxed beforehand in r²SCAN+rVV10 in VASP. The learned potential PET-MAD ranked its faces and endings, and with D3 chose the arrangement, and but for magnetic metals and some other magnets set the film's thinning and inner displacements and each slab's far face, which DFT holds as they are. r²SCAN+rVV10 in our DFT code (PAW, 480 eV, dipole correction) relaxed up to 6 Å on each side of the interface, and the same atoms of each slab alone, for up to three pairs of endings. The values are those of the pair with the highest work of separation less the cost of its two cuts, which is the potential's less what the bare slabs gain in DFT. Band edges are those of the unstrained bulk crystals in HSE06, plus any spin–orbit shift from r²SCAN in VASP, lined up by the atoms' potentials in each slab's middle, and followed to the interface along any field there.", "check_against_measurements": {"summary": "The barriers were compared with published measurements on 249 pairs, whatever face was measured and with a pair's two barriers related by its measured gap, and were 0.45 eV off for electrons and 0.53 for holes (root mean square), with the largest misses on wide gaps. Their differences between two substrates under one metal beat predicting none, though for electrons only narrowly without the gaps of over 5 eV, but those between two metals on one substrate didn't: they were 0.44 eV off against 0.38, though 70% of those measured at 0.2 eV or more had the right sign. The works were compared with those of 62 pairs, mostly from liquid drops on ceramics or glass and then raised by 28% (the median by which the solid metals' calculated surface energies exceed their liquids' measured surface tensions), and were 0.76 J/m² too high on average, most of all on nitrides, SiC and diamond, and their differences were worse than predicting none (1.04 against 0.54 J/m²). The dipole is unchecked. Where two metals' barriers were calculated to differ by 0.65 eV or more, the measured difference was typically a third of that, so a ranking of metals is the calculation's, and may not hold in real contacts. The 25 electron barriers that were calculated at 0.6 eV or less, with 1.5 eV or more for holes, were 0.5 eV too low on average. About a fifth of the library was added after this comparison: most of its magnets, ordered alloys and semimetals, every crystal of over 24 atoms, and those with Pr, Nd or a noble gas. Eleven electron barriers with those metals, seven of them Cr's, were then 0.77 eV off, or 0.43 without Cr on BN, which was 2.2 eV too low. Three more were stopped unfinished.", "properties": {"electron barrier": {"bar": "missed, with an error in a change of substrate of 0.63 eV, against a bar of 0.40 and 1.31 for predicting no change", "least_change_taken_as_resolved": "0.65 eV"}, "hole barrier": {"bar": "missed, with an error in a change of substrate of 0.80 eV, against a bar of 0.40 and 1.71 for predicting no change", "least_change_taken_as_resolved": "0.8 eV"}}, "failed": {"a barrier's change between two metals on one substrate": "an error of 0.44 eV, against a bar of 0.40 and 0.38 for predicting no change", "work of separation": "an error in a change of 1.04 J/m², against a bar of 0.45 and 0.54 for predicting no change"}}, "known_limit": "Against measurements of liquid metals on crystals with a gap, this method's works of separation did worse than predicting no change. They are those of ideal, clean faces, and can be many times the measured ones, above all on diamond, SiC and nitrides. Our DFT code often warns that a k-mesh, which is shifted off Γ, lacks the crystal's symmetry. For 107 bulk crystals with that warning, the HSE06 gaps were within 0.1 eV of VASP's. Its effect on the slabs is untested.", "warnings": ["MoO₂ is taken to have no magnetic order, and so has no spin here, whether or not r²SCAN would give it a moment.", "Nothing tests how far the two crystals would react in time, or whether this interface could be grown. Other faces, endings or oxygen contents can give very different values."], "caution": "Some of these results are doubtful; see the notes after them.", "substrate": {"formula": "Ba2MgWO6", "space_group": "Fm-3m", "lattice_lengths_A": [8.076, 8.076, 8.076], "face": "(111)", "cells_in_the_ending": 2, "outer_planes_before_relaxing": "Mg, Ba₂O₆ at 1.2 Å, W₂ at 2.3 Å", "on_the_relaxed_bare_face": "each element's outermost atom lies at a depth of 0.0 Å for Mg, 0.6 Å for O, 0.7 Å for Ba and 1.8 Å for W", "hse06_gap_eV": 4.29, "r2scan_rvv10_gap_without_spin_orbit_coupling_eV": 3.31, "spin_orbit_coupling_included": true, "bare_ionisation_energy_eV": 5.01, "bare_electron_affinity_eV": 0.72}, "film": {"formula": "MoO2", "space_group": "P2_1/c", "lattice_lengths_A": [5.534, 4.865, 5.636], "face": "(100)", "cells_in_the_ending": 1, "outer_planes_before_relaxing": "O₂, Mo₂ at 0.8 Å, O₂ at 1.3 Å, O₂ at 2.4 Å", "on_the_relaxed_bare_face": "each element's outermost atom lies at a depth of 0.0 Å for O and 0.7 Å for Mo", "note": "The lattice lengths are the unstrained crystal's, and the bare levels the strained film's.", "bare_work_function_eV": 4.35}, "fit": "2 cells of MoO₂(100) on 2 of Ba₂MgWO₆(111), with [001] along [1-10], in 56.5 Å² and 152 atoms; the film is strained by +1.7% and +1.3% in the plane and −1.1% along its normal", "values": {"electron_barrier_eV": 1.93, "hole_barrier_eV": 2.36, "work_of_separation_J_per_m2": 1.17, "shortest_distance_across_A": 2.03, "interface_dipole_eV": 1.7}, "standard_errors": {}, "definitions": {"electron_barrier_eV": "The substrate's conduction edge less the Fermi level.", "hole_barrier_eV": "The Fermi level less the substrate's valence edge.", "work_of_separation_J_per_m2": "The energy to part the interface into two relaxed slabs, with the film still strained.", "shortest_distance_across_A": "The shortest distance between an atom of the substrate and one of the film.", "interface_dipole_eV": "How far joining raises the film's levels against the substrate's, from where a common vacuum level puts them."}, "search": ["the learned potential PET-MAD, with D3's dispersion, relaxed 32 placings, and has a work of separation of 1.25 J/m² for this one", "Ba₂MgWO₆(111) is made neutral by a partly filled outer plane, and ends, before relaxing and in 2 cells of its face, in Mg, Ba₂O₆ at 1.2 Å, W₂ at 2.3 Å", "MoO₂ ends, before relaxing and in one cell of its face, in O₂, Mo₂ at 0.8 Å, O₂ at 1.3 Å, O₂ at 2.4 Å"], "other_endings": [], "bonding": "shortest distance across 2.03 Å (Mo–O, the film's atom first); contacts within 1.17 times their covalent radii and 0.7 Å of both atoms' shortest: Mo–O 1.8 per nm² at 2.03 Å, O–Mg 3.5 per nm² at 2.09–2.12 Å, O–Ba 5.3 per nm² at 2.62–3.04 Å, Mo–Ba 1.8 per nm² at 3.29 Å", "structure": {"cell_A": [[-2.855, 4.945, 0.0], [-8.566, -4.945, 0.0], [0.0, 0.0, 46.08]], "symbols": "Mg Ba Ba O O O O O O W W O O O O O O Ba Ba Mg Mg Ba Ba O O O O O O W W O O O O O O Ba Ba Mg Mg Ba Ba O O O O O O W W O O O O O O Ba Ba Mg Mg Ba Ba O O O O O O W W O O O O O O Ba Ba Mg O O Mo Mo O O O O Mo Mo O O O O Mo Mo O O O O Mo Mo O O O O Mo Mo O O O O Mo Mo O O O O Mo Mo O O O O Mo Mo O O O O Mo Mo O O O O Mo Mo O O O O Mo Mo O O O O Mo Mo O O", "substrate_atoms": 80, "positions_from_the_learned_potential_A": [[-2.86, -1.65, 6.95], [-11.29, 0.07, 7.6], [-5.85, -0.08, 7.72], [-7.06, -2.51, 7.73], [-8.56, 0.09, 7.73], [-7.22, 2.43, 7.57], [-4.2, 2.42, 7.52], [-2.86, 0.1, 7.52], [-1.51, 2.43, 7.67], [-8.6, 1.63, 8.73], [-2.82, 1.67, 8.68], [-7.16, 0.88, 9.88], [-5.67, -1.7, 9.88], [-9.94, 0.85, 9.9], [-1.5, 0.82, 9.81], [-2.89, 3.23, 9.82], [-4.24, 0.85, 9.8], [-5.73, 3.28, 10.04], [-8.56, -1.64, 9.88], [-11.42, 0.0, 11.09], [-5.71, -0.0, 11.07], [-8.57, 1.65, 12.26], [-2.86, 1.65, 12.26], [-4.22, -0.86, 12.31], [-5.71, 1.72, 12.31], [-1.49, -0.86, 12.31], [-9.93, -0.86, 12.31], [-8.57, -3.22, 12.31], [-7.2, -0.86, 12.31], [-2.86, -1.65, 13.43], [-8.57, -1.65, 13.43], [-4.35, 2.51, 14.54], [-2.86, -0.07, 14.54], [-4.22, -2.44, 14.54], [-7.2, -2.44, 14.54], [-8.57, -0.07, 14.54], [-9.93, -2.44, 14.54], [-11.42, -0.0, 14.59], [-5.71, -0.0, 14.59], [-5.71, -3.3, 15.76], [-2.86, 1.65, 15.76], [-2.86, -1.65, 16.92], [-8.57, -1.65, 16.92], [-1.36, 0.79, 16.97], [-2.86, 3.37, 16.97], [-7.2, -4.16, 16.97], [-7.08, 0.79, 16.97], [-5.71, -1.58, 16.97], [-4.35, 0.79, 16.97], [-11.42, -0.0, 18.09], [-5.71, -0.0, 18.09], [-10.06, -0.79, 19.2], [-8.57, -3.37, 19.2], [-1.36, -0.79, 19.2], [-4.35, -0.79, 19.2], [-5.71, 1.58, 19.2], [-7.08, -0.79, 19.2], [-5.71, -3.3, 19.25], [-2.86, 1.65, 19.25], [-2.82, -1.63, 20.44], [-8.57, -1.68, 20.41], [-0.05, -0.03, 21.65], [-5.64, -0.01, 21.52], [-6.95, -2.39, 21.78], [-8.58, 0.11, 21.58], [-4.32, -2.43, 21.91], [-4.21, 2.45, 21.54], [-2.84, 0.07, 21.57], [-1.46, 2.43, 21.62], [-8.53, 1.46, 22.82], [-2.89, 1.65, 22.76], [-7.25, 0.52, 23.86], [-5.41, -1.96, 24.79], [-7.08, -4.0, 23.8], [-1.6, 0.85, 23.87], [-2.92, 3.18, 23.78], [-4.34, 0.83, 23.69], [-2.72, -1.52, 23.9], [-8.71, -1.83, 23.84], [-5.67, 0.09, 24.93], [-2.92, 2.37, 39.13], [-1.68, -0.21, 39.13], [-1.29, 1.47, 38.42], [-4.56, 2.87, 38.42], [-4.89, 0.9, 37.97], [-3.7, -1.71, 37.97], [-3.98, 3.68, 36.81], [-2.28, 1.36, 36.8], [-4.77, -1.9, 36.27], [-4.19, 1.73, 36.27], [-5.99, 2.03, 35.54], [-4.13, -0.19, 35.54], [-1.37, 0.01, 34.48], [-3.26, 2.21, 34.48], [-2.56, 3.93, 33.72], [-3.21, 0.26, 33.72], [-3.35, -1.67, 33.18], [-5.1, 0.62, 33.18], [-2.56, 1.17, 32.08], [-3.67, 3.81, 32.08], [-6.2, 0.51, 31.54], [-2.71, -0.77, 31.54], [-4.54, -0.53, 30.76], [-5.5, 2.22, 30.77], [-2.76, 2.44, 29.72], [-1.81, -0.3, 29.7], [-1.12, 1.39, 29.02], [-4.62, 2.73, 28.98], [-4.72, 0.75, 28.46], [-3.64, -1.91, 28.39], [-3.92, 3.57, 27.22], [-2.14, 1.3, 27.29], [-4.72, -2.08, 26.66], [-4.06, 1.59, 26.91], [-5.82, 1.86, 26.08], [-4.06, -0.28, 26.21], [-7.2, -0.1, 39.13], [-5.96, -2.68, 39.13], [-5.57, -1.01, 38.42], [-8.85, 0.4, 38.42], [-9.17, -1.57, 37.97], [-7.98, -4.18, 37.97], [-8.26, 1.21, 36.81], [-6.57, -1.11, 36.8], [-0.48, 0.57, 36.27], [-8.48, -0.75, 36.27], [-10.27, -0.44, 35.54], [-8.42, -2.66, 35.54], [-5.65, -2.46, 34.48], [-7.54, -0.26, 34.48], [-6.85, 1.46, 33.72], [-7.49, -2.21, 33.72], [-7.64, -4.14, 33.18], [-9.39, -1.85, 33.18], [-6.84, -1.31, 32.08], [-7.95, 1.34, 32.08], [-1.92, 2.98, 31.54], [-6.99, -3.24, 31.54], [-8.83, -3.02, 30.8], [-9.77, -0.25, 30.81], [-7.01, -0.04, 29.71], [-6.08, -2.74, 29.69], [-5.37, -1.09, 28.92], [-8.84, 0.27, 29.07], [-8.99, -1.72, 28.55], [-7.92, -4.39, 28.49], [-8.2, 1.13, 27.34], [-6.44, -1.1, 27.18], [-0.31, 0.49, 26.85], [-8.45, -0.85, 26.97], [-10.08, -0.45, 26.21], [-8.41, -2.73, 26.28]], "relaxed_positions_A": [[-2.86, -1.65, 6.95], [-11.29, 0.07, 7.6], [-5.85, -0.08, 7.72], [-7.06, -2.51, 7.73], [-8.56, 0.09, 7.73], [-7.22, 2.43, 7.57], [-4.2, 2.42, 7.52], [-2.86, 0.1, 7.52], [-1.51, 2.43, 7.67], [-8.6, 1.63, 8.73], [-2.82, 1.67, 8.68], [-7.16, 0.88, 9.88], [-5.67, -1.7, 9.88], [-9.94, 0.85, 9.9], [-1.5, 0.82, 9.81], [-2.89, 3.23, 9.82], [-4.24, 0.85, 9.8], [-5.73, 3.28, 10.04], [-8.56, -1.64, 9.88], [-11.42, 0.0, 11.09], [-5.71, -0.0, 11.07], [-8.57, 1.65, 12.26], [-2.86, 1.65, 12.26], [-4.22, -0.86, 12.31], [-5.71, 1.72, 12.31], [-1.49, -0.86, 12.31], [-9.93, -0.86, 12.31], [-8.57, -3.22, 12.31], [-7.2, -0.86, 12.31], [-2.86, -1.65, 13.43], [-8.57, -1.65, 13.43], [-4.35, 2.51, 14.54], [-2.86, -0.07, 14.54], [-4.22, -2.44, 14.54], [-7.2, -2.44, 14.54], [-8.57, -0.07, 14.54], [-9.93, -2.44, 14.54], [-11.42, 0.0, 14.59], [-5.71, 0.0, 14.59], [-5.71, -3.3, 15.76], [-2.86, 1.65, 15.76], [-2.86, -1.65, 16.92], [-8.57, -1.65, 16.92], [-1.36, 0.79, 16.97], [-2.86, 3.37, 16.97], [-7.2, -4.16, 16.97], [-7.08, 0.79, 16.97], [-5.71, -1.58, 16.97], [-4.35, 0.79, 16.97], [-11.42, 0.0, 18.09], [-5.71, 0.0, 18.09], [-10.06, -0.79, 19.2], [-8.57, -3.37, 19.2], [-1.36, -0.79, 19.2], [-4.35, -0.79, 19.2], [-5.71, 1.58, 19.2], [-7.08, -0.79, 19.2], [-5.71, -3.3, 19.25], [-2.86, 1.65, 19.25], [-2.83, -1.63, 20.44], [-8.57, -1.68, 20.41], [-0.06, -0.03, 21.64], [-5.66, -0.01, 21.52], [-6.95, -2.37, 21.8], [-8.58, 0.11, 21.6], [-4.32, -2.45, 21.91], [-4.21, 2.44, 21.55], [-2.85, 0.07, 21.57], [-1.47, 2.42, 21.63], [-8.54, 1.47, 22.84], [-2.9, 1.64, 22.77], [-7.28, 0.49, 23.89], [-5.41, -1.97, 24.76], [-7.12, -4.0, 23.78], [-1.62, 0.85, 23.88], [-2.94, 3.17, 23.79], [-4.36, 0.83, 23.68], [-2.74, -1.52, 23.88], [-8.74, -1.83, 23.83], [-5.68, 0.07, 24.92], [-2.9, 2.38, 39.09], [-1.66, -0.2, 39.09], [-1.27, 1.47, 38.38], [-4.54, 2.88, 38.38], [-4.87, 0.9, 37.94], [-3.68, -1.7, 37.94], [-3.96, 3.69, 36.77], [-2.26, 1.37, 36.77], [-4.75, -1.89, 36.23], [-4.17, 1.73, 36.23], [-5.97, 2.04, 35.51], [-4.11, -0.18, 35.5], [-1.35, 0.02, 34.45], [-3.24, 2.22, 34.45], [-2.54, 3.94, 33.68], [-3.19, 0.27, 33.68], [-3.33, -1.66, 33.14], [-5.08, 0.63, 33.14], [-2.54, 1.17, 32.04], [-3.65, 3.82, 32.05], [-6.18, 0.52, 31.5], [-2.69, -0.76, 31.51], [-4.52, -0.54, 30.75], [-5.48, 2.23, 30.76], [-2.74, 2.45, 29.69], [-1.81, -0.3, 29.67], [-1.11, 1.4, 29.0], [-4.6, 2.73, 28.94], [-4.71, 0.76, 28.45], [-3.63, -1.91, 28.37], [-3.91, 3.59, 27.22], [-2.14, 1.3, 27.29], [-4.71, -2.06, 26.66], [-4.05, 1.6, 26.87], [-5.81, 1.85, 26.07], [-4.06, -0.29, 26.19], [-7.18, -0.09, 39.09], [-5.94, -2.68, 39.09], [-5.55, -1.0, 38.38], [-8.83, 0.41, 38.38], [-9.15, -1.57, 37.94], [-7.96, -4.17, 37.94], [-8.24, 1.22, 36.77], [-6.55, -1.1, 36.77], [-0.46, 0.58, 36.23], [-8.45, -0.74, 36.23], [-10.25, -0.43, 35.51], [-8.39, -2.66, 35.5], [-5.63, -2.46, 34.45], [-7.52, -0.26, 34.45], [-6.83, 1.47, 33.68], [-7.47, -2.2, 33.68], [-7.62, -4.14, 33.14], [-9.37, -1.84, 33.14], [-6.82, -1.3, 32.04], [-7.93, 1.35, 32.05], [-1.9, 2.99, 31.5], [-6.97, -3.23, 31.51], [-8.82, -3.01, 30.79], [-9.74, -0.24, 30.79], [-6.99, -0.02, 29.69], [-6.08, -2.74, 29.68], [-5.35, -1.07, 28.92], [-8.83, 0.26, 29.04], [-8.98, -1.71, 28.53], [-7.9, -4.38, 28.48], [-8.2, 1.13, 27.32], [-6.45, -1.11, 27.18], [-0.31, 0.51, 26.84], [-8.44, -0.83, 26.95], [-10.08, -0.47, 26.19], [-8.38, -2.75, 26.26]], "largest_force_eV_per_A": 0.058}, "notes_on_the_results": {"warnings": ["Ba₂MgWO₆'s bare levels, and so the dipole, are those of its partly filled plane, and may be far from a real surface's. So may the line-up, where the crystals hardly bond."]}, "run_times": ["structure search with the learned potential PET-MAD and D3 (152 atoms): 393 s on 16 vCPUs (AMD EPYC).", "r²SCAN+rVV10 potentials and edges of a bulk crystal in our DFT code (10 atoms): 14 s on 16 vCPUs (AMD EPYC).", "HSE06 band edges of a bulk crystal in our DFT code (10 atoms): 14 s on 16 vCPUs (AMD EPYC).", "r²SCAN+rVV10 relaxation of a slab in our DFT code, 3 runs (72 to 152 atoms): 73 to 379 s each on 16 vCPUs (AMD EPYC).", "r²SCAN+rVV10 single point of a slab in our DFT code, 3 runs (72 to 152 atoms): 62 to 309 s each on 16 vCPUs (AMD EPYC)."]}